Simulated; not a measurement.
{"material": "R-3m NaInS₂(10-11) on Ia-3 Y₂O₃(110)", "family": "junctions of semiconductors and insulators", "design": {"substrate": "Y2O3", "film": "NaInS2", "fit": 1}, "method": "One abrupt interface between two stoichiometric slabs in vacuum, at 0 K, with the film strained to the substrate. Indices are on the axes of each space group's standard setting. Each crystal was relaxed beforehand in r²SCAN+rVV10 in VASP. The learned potential PET-MAD ranked its faces and endings, and with D3 chose the arrangement, and but for magnetic metals and some other magnets set the film's thinning and inner displacements and each slab's far face, which DFT holds as they are. r²SCAN+rVV10 in our DFT code (PAW, 480 eV, dipole correction) relaxed up to 6 Å on each side of the interface, and the same atoms of each slab alone, for up to three pairs of endings. The values are those of the pair with the highest work of separation less the cost of its two cuts, which is the potential's less what the bare slabs gain in DFT. Band edges are those of the unstrained bulk crystals in HSE06, plus any spin–orbit shift from r²SCAN in VASP, lined up by the atoms' potentials in each slab's middle, and followed to the interface along any field there.", "check_against_measurements": {"summary": "The valence offsets were compared with published measurements on 103 pairs, whatever face was measured, and the conduction offsets on 40, many of them derived from measured gaps. They were 0.91 and 0.93 eV off (root mean square). Half of the valence offsets were within 0.38 eV, but 19 missed by over 1 eV, and the worst by 3.9 eV. Sorted afterwards, those with a face that is said to be made neutral by a partly filled plane, or with a warning of a field, did no better than predicting no change, and those with a gap of over 6 eV were about 1.2 eV off. The work and the dipole are unchecked. About a fifth of the library was added after this comparison: most of its magnets, ordered alloys and semimetals, every crystal of over 24 atoms, and those with Pr, Nd or a noble gas.", "properties": {"valence offset": {"bar": "missed, with a mean error in a change of 0.92 eV, against a bar of 0.35 and 1.76 for predicting no change", "least_change_taken_as_resolved": "0.95 eV"}, "conduction offset": {"bar": "missed, with a mean error in a change of 0.70 eV, against a bar of 0.35 and 1.42 for predicting no change", "least_change_taken_as_resolved": "0.95 eV"}}}, "known_limit": "Our DFT code often warns that a k-mesh, which is shifted off Γ, lacks the crystal's symmetry. For 107 bulk crystals with that warning, the HSE06 gaps were within 0.1 eV of VASP's. Its effect on the slabs is untested.", "warnings": ["Only those faces of Y₂O₃ that have small cells were tried, so it may have one of lower energy.", "Nothing tests how far the two crystals would react in time, or whether this interface could be grown. Other faces, endings or oxygen contents can give very different values."], "caution": "Some of these results are doubtful; see the notes after them.", "substrate": {"formula": "Y2O3", "space_group": "Ia-3", "lattice_lengths_A": [10.585, 10.585, 10.585], "face": "(110)", "cells_in_the_ending": 1, "outer_planes_before_relaxing": "Y₃O₃, YO₃ at 0.4 Å, YO₃ at 1.9 Å, Y₃O₂ at 2.2 Å", "on_the_relaxed_bare_face": "each element's outermost atom lies at a depth of 0.0 Å for O and 0.1 Å for Y", "hse06_gap_eV": 5.68, "r2scan_rvv10_gap_without_spin_orbit_coupling_eV": 4.61, "spin_orbit_coupling_included": true, "bare_ionisation_energy_eV": 5.93, "bare_electron_affinity_eV": 0.25}, "film": {"formula": "NaInS2", "space_group": "R-3m", "lattice_lengths_A": [3.808, 3.808, 19.697], "face": "(10-11)", "cells_in_the_ending": 2, "outer_planes_before_relaxing": "Na, S₂ at 0.8 Å, In₂ at 1.6 Å, S₂ at 2.5 Å", "on_the_relaxed_bare_face": "each element's outermost atom lies at a depth of 0.0 Å for Na, 0.5 Å for S and 1.5 Å for In", "note": "The lattice lengths are the unstrained crystal's, and the bare levels the strained film's.", "hse06_gap_eV": 2.8, "r2scan_rvv10_gap_without_spin_orbit_coupling_eV": 2.29, "spin_orbit_coupling_included": true, "bare_ionisation_energy_eV": 5.81, "bare_electron_affinity_eV": 3.01}, "fit": "6 cells of NaInS₂(10-11) on 2 of Y₂O₃(110), with [2-31-1] along [1-1-1], in 158.5 Å² and 344 atoms; the film is strained by +4.6% and −0.4% in the plane and −0.8% along its normal", "values": {"valence_offset_eV": 0.52, "conduction_offset_eV": -2.35, "work_of_separation_J_per_m2": 0.85, "shortest_distance_across_A": 2.14, "interface_dipole_eV": 0.41, "alignment": "straddling (type I), with the lower conduction edge in NaInS₂ and the higher valence edge in NaInS₂"}, "standard_errors": {}, "definitions": {"valence_offset_eV": "The film's valence edge less the substrate's.", "conduction_offset_eV": "The film's conduction edge less the substrate's.", "work_of_separation_J_per_m2": "The energy to part the interface into two relaxed slabs, with the film still strained.", "shortest_distance_across_A": "The shortest distance between an atom of the substrate and one of the film.", "interface_dipole_eV": "How far joining raises the film's levels against the substrate's, from where a common vacuum level puts them."}, "search": ["the learned potential PET-MAD, with D3's dispersion, relaxed 32 placings of 2 pairs of endings, and has a work of separation of 0.94 J/m² for this one", "Y₂O₃ ends, before relaxing and in one cell of its face, in Y₃O₃, YO₃ at 0.4 Å, YO₃ at 1.9 Å, Y₃O₂ at 2.2 Å", "NaInS₂(10-11) is made neutral by a partly filled outer plane, and ends, before relaxing and in 2 cells of its face, in Na, S₂ at 0.8 Å, In₂ at 1.6 Å, S₂ at 2.5 Å"], "other_endings": ["in the same DFT with Y₂O₃ ending in YO₃, Y₃O₂ at 0.4 Å, O at 0.6 Å, Y₃O₃ at 2.1 Å, which ranks 0.06 J/m² behind: valence offset +0.90 eV, conduction offset −1.98 eV, dipole +0.61 eV and work of separation 0.80 J/m², with a bare ionisation energy of 6.10 eV for Y₂O₃ and Na–O nearest across (its joined cell's furthest atom, of Na, moved 1.65 Å; less sure, for a rearranged joined cell)"], "bonding": "shortest distance across 2.14 Å (In–O, the film's atom first); contacts within 1.17 times their covalent radii and 0.7 Å of both atoms' shortest: In–O 1.3 per nm² at 2.14–2.15 Å, Na–O 3.2 per nm² at 2.16–2.36 Å, S–Y 5.0 per nm² at 2.78–3.11 Å", "structure": {"cell_A": [[9.167, 0.0, 0.0], [3.056, 17.286, 0.0], [0.0, 0.0, 51.2]], "symbols": "O Y O O Y Y O O Y O Y O O O Y Y O O O Y O Y O O Y Y O O Y O Y O O O Y Y O O O Y O Y O O Y Y O O Y O Y O O O Y Y O O O Y O Y O O Y Y O O Y O Y O O O Y Y O O O Y O Y O O Y Y O O Y O Y O O O Y Y O O O Y O Y O O Y Y O O Y O Y O O O Y Y O O O Y O Y O O Y Y O O Y O Y O O O Y Y O O O Y O Y O O Y Y O O Y O Y O O O Y Y O O O Y O Y O O Y Y O O Y O Y O O O Y Y O O O Y O Y O O Y Y O O Y O Y O O O Y Y O O O Y Na S S In In S S Na Na S S In In S S Na Na S S In In S S Na Na S S In In S S Na Na S S In In S S Na Na S S In In S S Na Na S S In In S S Na Na S S In In S S Na Na S S In In S S Na Na S S In In S S Na Na S S In In S S Na Na S S In In S S Na Na S S In In S S Na Na S S In In S S Na Na S S In In S S Na Na S S In In S S Na Na S S In In S S Na Na S S In In S S Na", "substrate_atoms": 200, "positions_from_the_learned_potential_A": [[0.86, 4.26, 6.62], [4.31, 0.22, 6.81], [3.83, 2.34, 6.68], [6.65, 5.92, 6.83], [1.54, 2.23, 6.98], [4.61, 6.53, 7.01], [2.45, 6.98, 6.88], [8.51, 1.96, 7.19], [7.93, 4.17, 7.16], [2.27, 0.02, 7.22], [1.72, 5.35, 8.33], [5.25, 7.83, 8.56], [5.25, 0.82, 8.62], [4.04, 5.23, 8.6], [4.41, 3.0, 8.72], [7.45, 7.27, 8.64], [6.6, 3.38, 8.86], [2.09, 3.11, 8.9], [8.7, 5.4, 8.86], [7.48, 1.26, 8.96], [8.44, 8.54, 10.27], [4.38, 6.63, 10.39], [2.06, 6.44, 10.35], [8.71, 2.31, 10.54], [7.65, 4.33, 10.61], [4.58, 0.0, 10.62], [6.59, 6.34, 10.67], [4.05, 2.21, 10.84], [1.74, 2.03, 10.84], [6.85, 0.08, 10.93], [7.84, 7.42, 12.23], [6.58, 3.24, 12.31], [4.05, 5.59, 12.32], [8.69, 5.26, 12.39], [1.73, 5.68, 12.48], [7.84, 1.36, 12.48], [2.06, 3.47, 12.56], [10.03, 7.84, 12.63], [0.86, 0.81, 12.64], [4.38, 3.38, 12.72], [3.92, 8.64, 14.03], [7.44, 4.46, 14.1], [6.84, 6.71, 14.11], [3.78, 1.84, 14.27], [4.58, 6.48, 14.35], [1.53, 2.16, 14.35], [8.44, 2.48, 14.43], [2.33, 6.25, 14.58], [1.73, 8.5, 14.59], [5.25, 4.33, 14.67], [7.84, 0.94, 15.97], [2.19, 3.52, 16.05], [8.31, 5.12, 16.06], [0.99, 0.85, 16.14], [7.44, 7.28, 16.22], [4.38, 2.96, 16.22], [9.64, 7.7, 16.3], [5.12, 7.38, 16.37], [5.64, 1.08, 16.38], [1.33, 5.54, 16.46], [5.38, 4.23, 17.77], [1.33, 2.3, 17.85], [8.17, 2.12, 17.85], [2.58, 6.62, 18.01], [4.58, 0.0, 18.09], [7.64, 4.32, 18.09], [3.53, 2.02, 18.17], [7.11, 6.52, 18.33], [4.78, 6.34, 18.33], [9.89, 4.41, 18.41], [4.78, 3.1, 19.74], [9.61, 7.54, 19.79], [1.02, 1.27, 19.82], [5.65, 0.95, 19.88], [7.85, 1.36, 19.96], [1.72, 5.68, 19.97], [5.11, 7.77, 20.03], [6.99, 3.55, 20.12], [3.89, 5.12, 20.1], [7.41, 7.71, 20.18], [0.92, 4.28, 21.6], [4.45, 0.14, 21.63], [3.8, 2.39, 21.63], [6.83, 6.17, 21.78], [1.57, 2.12, 21.88], [4.52, 6.45, 21.85], [2.28, 6.77, 21.94], [8.48, 1.93, 22.06], [7.84, 4.19, 22.09], [5.3, 17.28, 22.18], [1.77, 5.14, 23.45], [5.21, 7.86, 23.46], [5.4, 0.81, 23.51], [3.95, 5.05, 23.46], [4.48, 2.91, 23.72], [7.3, 7.25, 23.6], [6.58, 3.35, 23.57], [2.11, 2.9, 23.98], [8.76, 5.57, 23.95], [7.45, 1.31, 23.85], [6.97, 12.9, 6.62], [10.43, 8.86, 6.81], [9.94, 10.98, 6.68], [3.6, 14.57, 6.83], [7.65, 10.87, 6.98], [10.72, 15.17, 7.01], [8.56, 15.63, 6.88], [5.45, 10.61, 7.19], [4.87, 12.81, 7.16], [8.38, 8.66, 7.22], [7.84, 13.99, 8.33], [11.36, 16.48, 8.56], [2.2, 9.46, 8.62], [10.15, 13.87, 8.6], [10.52, 11.64, 8.72], [4.4, 15.91, 8.64], [3.55, 12.03, 8.86], [8.2, 11.75, 8.9], [5.65, 14.04, 8.86], [4.42, 9.9, 8.96], [5.38, 17.19, 10.27], [10.49, 15.28, 10.39], [8.17, 15.08, 10.35], [5.65, 10.95, 10.54], [4.6, 12.97, 10.61], [10.69, 8.64, 10.62], [3.53, 14.98, 10.67], [10.16, 10.86, 10.84], [7.85, 10.67, 10.84], [3.8, 8.72, 10.93], [4.78, 16.06, 12.23], [3.53, 11.88, 12.31], [10.16, 14.23, 12.32], [5.64, 13.9, 12.39], [7.84, 14.33, 12.48], [4.78, 10.0, 12.48], [8.17, 12.11, 12.56], [6.97, 16.48, 12.63], [6.97, 9.45, 12.64], [10.5, 12.02, 12.72], [10.03, 17.28, 14.03], [4.38, 13.1, 14.1], [3.78, 15.36, 14.11], [9.89, 10.48, 14.27], [10.69, 15.12, 14.35], [7.64, 10.8, 14.35], [5.38, 11.13, 14.43], [8.44, 14.89, 14.58], [7.84, 17.15, 14.59], [11.36, 12.97, 14.67], [4.78, 9.58, 15.97], [8.31, 12.16, 16.05], [5.25, 13.77, 16.06], [7.11, 9.5, 16.14], [4.38, 15.92, 16.22], [10.5, 11.6, 16.22], [6.58, 16.35, 16.3], [11.23, 16.02, 16.37], [2.58, 9.72, 16.38], [7.44, 14.18, 16.46], [2.33, 12.87, 17.77], [7.44, 10.94, 17.85], [5.12, 10.76, 17.85], [8.69, 15.27, 18.01], [10.69, 8.64, 18.09], [4.58, 12.96, 18.09], [9.64, 10.66, 18.17], [4.05, 15.17, 18.33], [10.89, 14.98, 18.33], [6.84, 13.05, 18.41], [10.89, 11.75, 19.73], [6.59, 16.22, 19.79], [7.1, 9.88, 19.79], [2.57, 9.56, 19.89], [4.77, 10.01, 19.95], [7.84, 14.32, 19.96], [11.24, 16.46, 20.01], [3.91, 12.18, 20.11], [10.04, 13.79, 20.11], [4.4, 16.34, 20.18], [6.98, 12.95, 21.48], [10.45, 8.77, 21.61], [9.84, 11.02, 21.54], [3.76, 14.86, 21.74], [7.61, 10.81, 21.86], [10.69, 15.15, 21.87], [8.44, 15.45, 21.88], [5.37, 10.56, 22.04], [4.75, 12.86, 22.15], [8.25, 8.62, 22.23], [7.81, 13.87, 23.38], [11.45, 16.58, 23.58], [2.13, 9.49, 23.45], [10.1, 13.8, 23.47], [10.47, 11.64, 23.64], [4.45, 15.96, 23.63], [3.5, 11.92, 23.67], [8.14, 11.7, 23.8], [5.69, 14.24, 23.69], [4.17, 9.83, 23.73], [5.56, 8.04, 44.58], [2.87, 8.26, 44.15], [5.28, 5.35, 44.21], [9.78, 8.89, 43.12], [7.14, 11.74, 43.09], [7.0, 9.16, 42.49], [4.51, 12.11, 42.45], [4.08, 9.36, 41.72], [6.71, 6.39, 41.76], [10.38, 9.51, 40.74], [3.78, 6.59, 40.74], [7.8, 9.83, 40.0], [5.28, 12.73, 40.01], [5.3, 10.24, 39.19], [7.84, 7.36, 39.19], [2.4, 10.38, 38.4], [4.94, 7.5, 38.4], [4.59, 4.77, 37.62], [2.04, 7.65, 37.62], [6.13, 10.93, 36.79], [8.67, 8.05, 36.79], [3.59, 11.33, 35.96], [6.13, 8.45, 35.96], [5.78, 5.71, 35.17], [3.23, 8.59, 35.17], [6.95, 11.61, 34.39], [9.5, 8.73, 34.39], [4.42, 12.01, 33.56], [6.96, 9.13, 33.56], [6.97, 6.65, 32.73], [4.42, 9.53, 32.73], [4.07, 6.8, 31.95], [10.69, 9.68, 31.95], [5.24, 12.7, 31.17], [7.79, 9.82, 31.17], [7.86, 7.27, 30.26], [5.31, 10.18, 30.42], [5.25, 7.63, 29.59], [2.75, 10.54, 29.66], [2.21, 7.76, 28.33], [5.22, 4.78, 28.36], [8.65, 8.24, 27.96], [6.08, 11.06, 28.02], [6.23, 8.44, 27.45], [3.51, 11.29, 27.39], [3.97, 9.01, 26.37], [6.42, 6.18, 26.16], [7.61, 11.66, 25.9], [1.48, 2.28, 44.58], [7.96, 2.49, 44.15], [4.26, 16.87, 44.21], [5.71, 3.13, 43.12], [3.06, 5.98, 43.09], [2.93, 3.4, 42.49], [9.6, 6.35, 42.45], [9.17, 3.59, 41.72], [2.63, 0.63, 41.76], [6.3, 3.75, 40.74], [8.87, 0.83, 40.74], [3.73, 4.07, 40.0], [10.37, 6.97, 40.01], [1.22, 4.48, 39.19], [3.77, 1.6, 39.19], [7.49, 4.62, 38.4], [0.87, 1.74, 38.4], [3.57, 16.29, 37.62], [7.14, 1.88, 37.62], [2.05, 5.16, 36.79], [4.6, 2.28, 36.79], [8.68, 5.56, 35.96], [2.06, 2.68, 35.96], [4.76, 17.23, 35.17], [8.32, 2.83, 35.17], [2.88, 5.85, 34.39], [5.43, 2.97, 34.39], [9.51, 6.25, 33.56], [2.89, 3.37, 33.56], [2.89, 0.89, 32.73], [9.51, 3.77, 32.73], [9.16, 1.03, 31.95], [6.61, 3.92, 31.95], [10.34, 6.94, 31.17], [3.72, 4.06, 31.17], [3.61, 1.59, 30.43], [1.05, 4.38, 30.4], [1.4, 2.12, 29.29], [7.93, 4.8, 29.39], [7.67, 2.05, 28.68], [3.84, 16.62, 28.51], [4.49, 2.31, 26.69], [1.88, 5.2, 26.47], [1.93, 2.47, 26.09], [8.59, 5.02, 26.07], [8.55, 2.53, 26.15], [5.08, 17.17, 26.08], [4.07, 6.58, 25.11], [9.63, 13.8, 44.58], [6.94, 14.02, 44.15], [9.36, 11.11, 44.21], [4.69, 14.65, 43.12], [8.16, 0.21, 43.09], [11.07, 14.92, 42.49], [5.52, 0.59, 42.45], [8.15, 15.12, 41.72], [10.78, 12.16, 41.76], [5.28, 15.28, 40.74], [7.85, 12.35, 40.74], [11.87, 15.59, 40.0], [6.29, 1.2, 40.01], [9.37, 16.0, 39.19], [2.75, 13.12, 39.19], [6.47, 16.15, 38.4], [9.02, 13.26, 38.4], [8.66, 10.53, 37.62], [6.12, 13.41, 37.62], [10.2, 16.69, 36.79], [3.58, 13.81, 36.79], [7.66, 17.09, 35.96], [10.21, 14.21, 35.96], [9.85, 11.47, 35.17], [7.31, 14.35, 35.17], [7.97, 0.09, 34.39], [4.41, 14.5, 34.39], [5.43, 0.49, 33.56], [11.04, 14.89, 33.56], [11.04, 12.41, 32.73], [8.5, 15.29, 32.73], [8.14, 12.56, 31.95], [5.6, 15.44, 31.95], [6.26, 1.18, 31.17], [11.86, 15.58, 31.17], [2.77, 13.09, 30.41], [9.35, 16.02, 30.33], [9.25, 13.46, 29.72], [6.82, 16.5, 29.43], [6.4, 13.77, 28.63], [9.1, 10.74, 28.87], [3.47, 13.82, 27.95], [10.12, 16.64, 27.84], [10.06, 13.97, 27.48], [7.46, 17.04, 26.99], [7.92, 14.59, 26.2], [10.31, 11.65, 26.48], [10.33, 15.42, 25.02]], "relaxed_positions_A": [[0.86, 4.26, 6.62], [4.31, 0.22, 6.81], [3.83, 2.34, 6.68], [6.65, 5.92, 6.83], [1.54, 2.23, 6.98], [4.61, 6.53, 7.01], [2.45, 6.98, 6.88], [8.51, 1.96, 7.19], [7.93, 4.17, 7.16], [2.27, 0.02, 7.22], [1.72, 5.35, 8.33], [5.25, 7.83, 8.56], [5.25, 0.82, 8.62], [4.04, 5.23, 8.6], [4.41, 3.0, 8.72], [7.45, 7.27, 8.64], [6.6, 3.38, 8.86], [2.09, 3.11, 8.9], [8.7, 5.4, 8.86], [7.48, 1.26, 8.96], [8.44, 8.54, 10.27], [4.38, 6.63, 10.39], [2.06, 6.44, 10.35], [8.71, 2.31, 10.54], [7.65, 4.33, 10.61], [4.58, 0.0, 10.62], [6.59, 6.34, 10.67], [4.05, 2.21, 10.84], [1.74, 2.03, 10.84], [6.85, 0.08, 10.93], [7.84, 7.42, 12.23], [6.58, 3.24, 12.31], [4.05, 5.59, 12.32], [8.69, 5.26, 12.39], [1.73, 5.68, 12.48], [7.84, 1.36, 12.48], [2.06, 3.47, 12.56], [10.03, 7.84, 12.63], [0.86, 0.81, 12.64], [4.38, 3.38, 12.72], [3.92, 8.64, 14.03], [7.44, 4.46, 14.1], [6.84, 6.71, 14.11], [3.78, 1.84, 14.27], [4.58, 6.48, 14.35], [1.53, 2.16, 14.35], [8.44, 2.48, 14.43], [2.33, 6.25, 14.58], [1.73, 8.5, 14.59], [5.25, 4.33, 14.67], [7.84, 0.94, 15.97], [2.19, 3.52, 16.05], [8.31, 5.12, 16.06], [0.99, 0.85, 16.14], [7.44, 7.28, 16.22], [4.38, 2.96, 16.22], [9.64, 7.7, 16.3], [5.12, 7.38, 16.37], [5.64, 1.08, 16.38], [1.33, 5.54, 16.46], [5.38, 4.23, 17.77], [1.33, 2.3, 17.85], [8.17, 2.12, 17.85], [2.58, 6.62, 18.01], [4.58, 0.0, 18.09], [7.64, 4.32, 18.09], [3.53, 2.02, 18.17], [7.11, 6.52, 18.33], [4.78, 6.34, 18.33], [9.89, 4.41, 18.41], [4.79, 3.1, 19.73], [9.61, 7.54, 19.79], [1.03, 1.27, 19.82], [5.65, 0.95, 19.88], [7.85, 1.36, 19.95], [1.72, 5.68, 19.95], [5.11, 7.78, 20.03], [6.99, 3.54, 20.12], [3.89, 5.12, 20.1], [7.41, 7.71, 20.18], [0.94, 4.28, 21.59], [4.45, 0.13, 21.62], [3.81, 2.38, 21.62], [6.84, 6.17, 21.77], [1.58, 2.11, 21.86], [4.53, 6.45, 21.83], [2.29, 6.78, 21.93], [8.49, 1.94, 22.05], [7.85, 4.18, 22.08], [5.3, 17.28, 22.18], [1.78, 5.15, 23.43], [5.23, 7.86, 23.46], [5.41, 0.81, 23.51], [3.97, 5.05, 23.45], [4.5, 2.91, 23.7], [7.3, 7.25, 23.58], [6.6, 3.35, 23.57], [2.13, 2.9, 23.97], [8.77, 5.56, 23.92], [7.46, 1.31, 23.84], [6.97, 12.9, 6.62], [10.43, 8.86, 6.81], [9.94, 10.98, 6.68], [3.6, 14.57, 6.83], [7.65, 10.87, 6.98], [10.72, 15.17, 7.01], [8.56, 15.63, 6.88], [5.45, 10.61, 7.19], [4.87, 12.81, 7.16], [8.38, 8.66, 7.22], [7.84, 13.99, 8.33], [11.36, 16.48, 8.56], [2.2, 9.46, 8.62], [10.15, 13.87, 8.6], [10.52, 11.64, 8.72], [4.4, 15.91, 8.64], [3.55, 12.03, 8.86], [8.2, 11.75, 8.9], [5.65, 14.04, 8.86], [4.42, 9.9, 8.96], [5.38, 17.19, 10.27], [10.49, 15.28, 10.39], [8.17, 15.08, 10.35], [5.65, 10.95, 10.54], [4.6, 12.97, 10.61], [10.69, 8.64, 10.62], [3.53, 14.98, 10.67], [10.16, 10.86, 10.84], [7.85, 10.67, 10.84], [3.8, 8.72, 10.93], [4.78, 16.06, 12.23], [3.53, 11.88, 12.31], [10.16, 14.23, 12.32], [5.64, 13.9, 12.39], [7.84, 14.33, 12.48], [4.78, 10.0, 12.48], [8.17, 12.11, 12.56], [6.97, 16.48, 12.63], [6.97, 9.45, 12.64], [10.5, 12.02, 12.72], [10.03, 17.28, 14.03], [4.38, 13.1, 14.1], [3.78, 15.36, 14.11], [9.89, 10.48, 14.27], [10.69, 15.12, 14.35], [7.64, 10.8, 14.35], [5.38, 11.13, 14.43], [8.44, 14.89, 14.58], [7.84, 17.15, 14.59], [11.36, 12.97, 14.67], [4.78, 9.58, 15.97], [8.31, 12.16, 16.05], [5.25, 13.77, 16.06], [7.11, 9.5, 16.14], [4.38, 15.92, 16.22], [10.5, 11.6, 16.22], [6.58, 16.35, 16.3], [11.23, 16.02, 16.37], [2.58, 9.72, 16.38], [7.44, 14.18, 16.46], [2.33, 12.87, 17.77], [7.44, 10.94, 17.85], [5.12, 10.76, 17.85], [8.69, 15.27, 18.01], [10.69, 8.64, 18.09], [4.58, 12.96, 18.09], [9.64, 10.66, 18.17], [4.05, 15.17, 18.33], [10.89, 14.98, 18.33], [6.84, 13.05, 18.41], [10.89, 11.75, 19.73], [6.59, 16.22, 19.79], [7.1, 9.88, 19.79], [2.58, 9.56, 19.89], [4.77, 10.01, 19.95], [7.85, 14.33, 19.95], [11.24, 16.46, 20.02], [3.92, 12.18, 20.12], [10.04, 13.79, 20.12], [4.4, 16.34, 20.18], [6.99, 12.94, 21.48], [10.45, 8.78, 21.59], [9.84, 11.02, 21.54], [3.76, 14.85, 21.74], [7.61, 10.81, 21.84], [10.69, 15.15, 21.86], [8.44, 15.45, 21.88], [5.37, 10.57, 22.04], [4.76, 12.85, 22.15], [8.25, 8.62, 22.22], [7.81, 13.85, 23.36], [11.46, 16.58, 23.58], [2.15, 9.48, 23.44], [10.1, 13.79, 23.47], [10.47, 11.64, 23.64], [4.44, 15.94, 23.62], [3.5, 11.92, 23.68], [8.14, 11.68, 23.81], [5.7, 14.23, 23.69], [4.18, 9.83, 23.73], [5.5, 8.04, 44.63], [2.82, 8.25, 44.19], [5.23, 5.35, 44.25], [9.73, 8.88, 43.16], [7.09, 11.73, 43.14], [6.95, 9.16, 42.54], [4.45, 12.11, 42.49], [4.03, 9.35, 41.76], [6.65, 6.39, 41.8], [10.33, 9.51, 40.79], [3.73, 6.58, 40.78], [7.75, 9.83, 40.04], [5.22, 12.73, 40.06], [5.24, 10.24, 39.23], [7.79, 7.36, 39.23], [2.34, 10.38, 38.44], [4.89, 7.5, 38.44], [4.54, 4.76, 37.66], [1.99, 7.64, 37.66], [6.07, 10.92, 36.83], [8.62, 8.04, 36.83], [3.53, 11.32, 36.0], [6.08, 8.44, 36.0], [5.73, 5.71, 35.22], [3.18, 8.59, 35.22], [6.9, 11.61, 34.43], [9.45, 8.73, 34.43], [4.36, 12.01, 33.6], [6.91, 9.13, 33.6], [6.92, 6.65, 32.78], [4.37, 9.53, 32.78], [4.02, 6.79, 31.99], [10.64, 9.67, 31.99], [5.19, 12.7, 31.21], [7.74, 9.82, 31.21], [7.8, 7.26, 30.3], [5.26, 10.18, 30.44], [5.21, 7.64, 29.61], [2.72, 10.54, 29.69], [2.17, 7.72, 28.27], [5.15, 4.79, 28.33], [8.61, 8.25, 28.04], [6.06, 11.08, 28.05], [6.21, 8.43, 27.46], [3.49, 11.28, 27.41], [3.96, 9.0, 26.37], [6.44, 6.18, 26.18], [7.57, 11.68, 25.9], [1.43, 2.28, 44.63], [7.91, 2.49, 44.19], [4.21, 16.87, 44.25], [5.66, 3.12, 43.16], [3.01, 5.97, 43.14], [2.87, 3.4, 42.54], [9.55, 6.35, 42.49], [9.12, 3.59, 41.76], [2.58, 0.63, 41.8], [6.25, 3.75, 40.79], [8.82, 0.82, 40.78], [3.67, 4.07, 40.04], [10.32, 6.96, 40.06], [1.17, 4.47, 39.23], [3.72, 1.59, 39.23], [7.44, 4.62, 38.44], [0.82, 1.74, 38.44], [3.52, 16.29, 37.66], [7.08, 1.88, 37.66], [2.0, 5.16, 36.83], [4.55, 2.28, 36.83], [8.63, 5.56, 36.0], [2.01, 2.68, 36.0], [4.71, 17.23, 35.22], [8.27, 2.83, 35.22], [2.83, 5.85, 34.43], [5.37, 2.97, 34.43], [9.46, 6.25, 33.6], [2.84, 3.37, 33.6], [2.84, 0.89, 32.78], [9.46, 3.77, 32.78], [9.11, 1.03, 31.99], [6.56, 3.91, 31.99], [10.28, 6.94, 31.21], [3.66, 4.06, 31.21], [3.56, 1.58, 30.47], [0.99, 4.38, 30.44], [1.33, 2.1, 29.38], [7.84, 4.78, 29.5], [7.57, 2.07, 28.66], [3.79, 16.66, 28.46], [4.5, 2.32, 26.75], [1.86, 5.2, 26.48], [1.96, 2.47, 26.06], [8.58, 4.97, 25.99], [8.58, 2.51, 26.16], [5.1, 17.17, 26.08], [4.09, 6.58, 25.09], [9.58, 13.8, 44.63], [6.89, 14.02, 44.19], [9.3, 11.11, 44.25], [4.64, 14.65, 43.16], [8.11, 0.21, 43.14], [11.02, 14.92, 42.54], [5.47, 0.59, 42.49], [8.1, 15.12, 41.76], [10.73, 12.15, 41.8], [5.23, 15.27, 40.79], [7.8, 12.35, 40.78], [11.82, 15.59, 40.04], [6.24, 1.2, 40.06], [9.32, 16.0, 39.23], [2.7, 13.12, 39.23], [6.42, 16.14, 38.44], [8.96, 13.26, 38.44], [8.61, 10.52, 37.66], [6.07, 13.41, 37.66], [10.15, 16.68, 36.83], [3.53, 13.8, 36.83], [7.61, 17.08, 36.0], [10.15, 14.2, 36.0], [9.8, 11.47, 35.22], [7.25, 14.35, 35.22], [7.92, 0.09, 34.43], [4.36, 14.49, 34.43], [5.38, 0.49, 33.6], [10.98, 14.89, 33.6], [10.99, 12.41, 32.78], [8.44, 15.29, 32.78], [8.09, 12.56, 31.99], [5.54, 15.44, 31.99], [6.21, 1.17, 31.21], [11.81, 15.58, 31.21], [2.72, 13.08, 30.44], [9.31, 16.02, 30.36], [9.22, 13.46, 29.75], [6.79, 16.5, 29.47], [6.34, 13.8, 28.62], [9.05, 10.76, 28.89], [3.43, 13.82, 27.99], [10.09, 16.65, 27.9], [10.03, 13.97, 27.49], [7.46, 17.05, 27.02], [7.91, 14.59, 26.22], [10.3, 11.64, 26.49], [10.28, 15.45, 25.0]], "largest_force_eV_per_A": 0.034}, "notes_on_the_results": {"warnings": ["NaInS₂'s bare levels, and so the dipole, are those of its partly filled plane, and may be far from a real surface's. So may the line-up, where the crystals hardly bond.", "The joined cell has rearranged, moving an atom of Na in NaInS₂ by 2.4 Å, and another search could end elsewhere."]}, "run_times": ["structure search with the learned potential PET-MAD and D3 (344 atoms): 991 s on 16 vCPUs (AMD EPYC).", "r²SCAN+rVV10 potentials and edges of a bulk crystal in our DFT code, 2 runs (4 to 40 atoms): 4 to 9 s each on 16 vCPUs (AMD EPYC).", "HSE06 band edges of a bulk crystal in our DFT code (40 atoms): 12 s on 60 vCPUs (AMD EPYC).", "HSE06 band edges of a bulk crystal in our DFT code (4 atoms): 7 s on 16 vCPUs (AMD EPYC).", "r²SCAN+rVV10 relaxation of a slab in our DFT code, 2 runs (344 atoms): 925 to 992 s each on 60 vCPUs (AMD EPYC, Intel Xeon).", "r²SCAN+rVV10 single point of a slab in our DFT code, 2 runs (344 atoms): 373 to 478 s each on 60 vCPUs (AMD EPYC).", "r²SCAN+rVV10 relaxation of a slab in our DFT code, 3 runs (144 to 200 atoms): 142 to 232 s each on 16 vCPUs (AMD EPYC).", "r²SCAN+rVV10 single point of a slab in our DFT code, 3 runs (144 to 200 atoms): 130 to 236 s each on 16 vCPUs (AMD EPYC)."]}